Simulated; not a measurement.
{"title": "Ordered monolayers of R–SH (R = undecyl) on bare rutile TiO₂(110)", "method": "Plane-wave PAW DFT in VASP 6.6.1, at 0 K with no vibrations. rev-vdW-DF2 relaxed the structures, and r²SCAN+rVV10, optB88-vdW and BEEF-vdW are single points on those. The three vdW-DFs use VASP's recommended PAW datasets at 500 eV, and r²SCAN+rVV10 harder ones at 600 eV. The single points have real-space projectors, a dipole correction and on a metal a finer mesh of k-points than the relaxations. Smearing is Gaussian, of 0.15 eV on a metal and otherwise 0.03, and energies are extrapolated to none. At each density, rigid molecules with extended chains were packed from random starts, the learned potential PET-MAD-S with D3 relaxed and varied the best of those, and DFT relaxed the lowest few. The free molecule is the lowest of up to four conformers, with its chain extended. A second search on the potential began from the lowest arrangements of the heads and their protons that it had found with ethyl tails.", "known_errors": "This kind of calculation missed our marks against measured monolayers, each of which was compared at its measured density, or else at the one with the lowest energy per molecule. For 33 layers the change of work function was off by 0.5 to 0.6 eV (69 to 87%, by the functional), mostly too negative, which is about as poor as guessing one value. Only 8 of those were measured from a clean face, and there rev-vdW-DF2 was off by 0.4 eV (56%). The tilts of 22 were off by 23° (109%), mostly too large. The thicknesses of 13 were off by 18%, and the densities of 18 by 19%, both mostly too small. The energies are unchecked. A second, harder search of 55 random layers found a packing over 0.1 eV lower for 3 of them, by up to 0.3 eV (16%). It moved their changes of work function, which depend strongly on the packing, by about 0.14 eV (12%) on average, and by up to 1.6 eV. Finer k-points moved 16 layers' energies by at most 0.02 eV (0.3% on average). The layer is a perfect crystal with at most three molecules in its cell, on a flat face. So small a cell can space the heads unevenly, which overstates a layer's crowding. A real layer has disordered chains, domains and pinholes, and may rebuild the face, as thiolates do on Cu, Ag and Au by binding adatoms. The search started from the stated form of the head, with acidic protons free to move, so another form may be lower. No barrier to forming the layer, or to its falling apart, was calculated. The energies leave out the entropy that a gas loses on binding, and any solvent, so they don't by themselves say which density forms. ", "face": {"name": "bare rutile TiO₂(110)", "made": "The slab was cut from the bulk crystal, with 3 trilayers, of which the lowest is held. Its back has split water, which stands in for the crystal below. It keeps the lattice constants of r²SCAN+rVV10, and was relaxed again in each layer's own cell.", "caveat": "Binding on this face swings with the number of layers. On the bare slab, split water is bound about 0.1 eV (8%) more strongly than the mean for six and seven layers, and NH₃ within 2% of it. The slab's highest filled level lies in its lower half, about 0.3 eV inside the upper half's gap."}, "molecule": {"formula": "C₁₁H₂₄S", "smiles": "SCCCCCCCCCCC", "R": "undecyl"}, "equation": "R–SH → RS* + H*", "notation": "* marks what is on the face, and a negative energy is downhill from the clean face and the gas. The H* is on one of the face's anions. A tilt is from the face's normal, and the thickness runs from the clean face's highest atom to each molecule's highest, both other than H, and is averaged over the cell's molecules. The change of work function is that of the vacuum level over the face, against that under the slab. It leaves out band bending.", "layers": [{"molecules_per_nm²": 5.23, "area_per_molecule_Å²": 19.1, "molecules_in_the_cell": 2, "k_points": "3×3", "energy_of_the_equation_per_molecule_eV": {"rev-vdW-DF2": -1.47, "r²SCAN+rVV10": -1.54, "optB88-vdW": -1.93, "BEEF-vdW": -0.99}, "energy_per_area_in_rev-vdW-DF2_eV_per_nm²": -7.7, "change_of_work_function_eV": {"rev-vdW-DF2": -0.98, "r²SCAN+rVV10": -0.91, "optB88-vdW": -0.98, "BEEF-vdW": -0.91}, "tilt_of_each_tail_degrees": [27, 27], "thickness_Å": 14.3, "gauche_bonds_within_the_cell's_tails": 0, "each_molecule's_bonds_to_the_face_Å": ["none", "S–Ti 2.39"], "packings_relaxed_with_the_potential": 466, "DFT's_other_packings_above_it_eV_per_molecule": [0.15, 0.34], "notes_on_the_results": {"doubts": ["Not every molecule has a bond to the face, going by distances.", "Protons moved as it relaxed. In each cell the molecules have given 1 to the face, where by the equation they give 2. The values are of the relaxed structure."]}}, {"molecules_per_nm²": 3.49, "area_per_molecule_Å²": 28.7, "molecules_in_the_cell": 2, "k_points": "2×3", "energy_of_the_equation_per_molecule_eV": {"rev-vdW-DF2": -1.63, "r²SCAN+rVV10": -1.8, "optB88-vdW": -2.1, "BEEF-vdW": -0.9}, "energy_per_area_in_rev-vdW-DF2_eV_per_nm²": -5.7, "change_of_work_function_eV": {"rev-vdW-DF2": -1.22, "r²SCAN+rVV10": -1.21, "optB88-vdW": -1.22, "BEEF-vdW": -1.17}, "tilt_of_each_tail_degrees": [56, 56], "thickness_Å": 9.2, "gauche_bonds_within_the_cell's_tails": 0, "each_molecule's_bonds_to_the_face_Å": ["S–Ti 2.74", "S–Ti 2.41"], "packings_relaxed_with_the_potential": 451, "DFT's_other_packings_above_it_eV_per_molecule": [0.01, 0.03, 0.09], "notes_on_the_results": {"doubts": ["Protons moved as it relaxed. In each cell the molecules have given 1 to the face, where by the equation they give 2. The values are of the relaxed structure."]}}, {"molecules_per_nm²": 2.61, "area_per_molecule_Å²": 38.3, "molecules_in_the_cell": 1, "k_points": "3×3", "energy_of_the_equation_per_molecule_eV": {"rev-vdW-DF2": -1.69, "r²SCAN+rVV10": -1.82, "optB88-vdW": -2.11, "BEEF-vdW": -1.09}, "energy_per_area_in_rev-vdW-DF2_eV_per_nm²": -4.4, "change_of_work_function_eV": {"rev-vdW-DF2": -0.68, "r²SCAN+rVV10": -0.63, "optB88-vdW": -0.68, "BEEF-vdW": -0.61}, "tilt_of_each_tail_degrees": [63], "thickness_Å": 7.8, "gauche_bonds_within_the_cell's_tails": 0, "each_molecule's_bonds_to_the_face_Å": ["S–Ti 2.41"], "packings_relaxed_with_the_potential": 217, "DFT's_other_packings_above_it_eV_per_molecule": [0.0, 0.03]}], "between_the_densities": {"molecules_per_nm²_with_the_lowest_energy_per_molecule": {"rev-vdW-DF2": 2.61, "r²SCAN+rVV10": 2.61, "optB88-vdW": 2.61, "BEEF-vdW": 2.61}, "one_density_is_within_0.05_eV_of_the_lowest_in_every_method": true, "energy_of_each_added_molecule_eV": {"from 2.61 to 3.49 per nm²": {"rev-vdW-DF2": -1.5, "r²SCAN+rVV10": -1.7, "optB88-vdW": -2.0, "BEEF-vdW": -0.3}, "from 3.49 to 5.23 per nm²": {"rev-vdW-DF2": -1.2, "r²SCAN+rVV10": -1.0, "optB88-vdW": -1.6, "BEEF-vdW": -1.2}}, "note": "An added molecule's energy is a small difference between two layers, which magnifies their errors several times."}, "structure_of_one_layer": {"molecules_per_nm²": 3.49, "cell_Å": [[7.142, 5.23, 0.0], [-3.83, 5.23, 0.0], [0.0, 0.0, 48.0]], "atoms_Å": ["O 3.42 10.30 1.39 held", "H -3.14 5.73 1.00 held", "O -1.92 2.62 2.00 held", "H 4.75 8.48 1.43 held", "Ti 0.00 0.00 3.27 held", "Ti -0.72 3.49 3.27 held", "O 0.44 1.90 3.27 held", "O -1.89 5.08 3.27 held", "O -1.92 2.62 4.54 held", "O -3.80 5.25 5.32", "Ti -1.91 2.62 6.68", "Ti -2.66 6.08 6.66", "O -1.46 4.52 6.56", "O 0.04 2.46 6.58", "O -3.82 5.22 7.89", "O -1.93 2.67 8.56", "Ti -3.85 5.24 10.03", "Ti -0.66 3.56 9.92", "O 0.45 1.90 9.99", "O -1.89 5.12 10.00", "O -1.90 2.57 11.18", "O -1.35 6.81 1.39 held", "H -0.76 7.48 1.00 held", "O 0.47 4.36 2.00 held", "H -0.01 5.00 1.43 held", "Ti 2.38 1.74 3.27 held", "Ti 1.66 5.23 3.27 held", "O 2.82 3.64 3.27 held", "O 0.49 6.82 3.27 held", "O 0.47 4.36 4.54 held", "O -1.46 6.96 5.31", "Ti 0.47 4.36 6.62", "Ti -0.27 7.84 6.42", "O 0.90 6.26 6.54", "O 2.42 4.21 6.58", "O -1.42 6.97 7.90", "O 0.45 4.38 8.56", "Ti -1.44 6.99 9.78", "Ti 1.66 5.25 10.01", "O 2.86 3.68 9.83", "O 0.48 6.89 10.03", "O 0.48 4.35 11.11", "O 1.03 8.56 1.39 held", "H 1.62 9.22 1.00 held", "O 2.85 6.10 2.00 held", "H 2.37 6.74 1.43 held", "Ti 4.76 3.49 3.27 held", "Ti 4.04 6.97 3.27 held", "O 5.20 5.38 3.27 held", "O 2.87 8.56 3.27 held", "O 2.85 6.10 4.54 held", "O 0.95 8.73 5.30", "Ti 2.84 6.12 6.60", "Ti 2.18 9.64 6.51", "O 3.29 8.00 6.53", "O 4.79 5.94 6.58", "O 0.97 8.67 7.81", "O 2.81 6.17 8.54", "Ti 0.92 8.75 9.58", "Ti 3.96 6.95 9.89", "O 5.17 5.37 9.85", "O 2.84 8.60 10.01", "O 2.88 6.10 11.11", "S -1.37 7.64 12.44", "C -0.15 6.65 13.37", "C -0.67 5.33 13.91", "C 0.42 4.64 14.73", "C -0.02 3.29 15.30", "C 1.05 2.64 16.15", "C 0.63 1.29 16.73", "C 1.71 0.63 17.58", "C 1.29 -0.71 18.17", "C 2.35 -1.38 19.03", "C 1.90 -2.73 19.59", "C 2.94 -3.44 20.45", "H 0.71 6.49 12.69", "H 0.20 7.30 14.19", "H -1.56 5.51 14.54", "H -0.98 4.69 13.07", "H 0.72 5.30 15.57", "H 1.31 4.50 14.10", "H -0.30 2.62 14.46", "H -0.94 3.43 15.90", "H 1.97 2.51 15.55", "H 1.33 3.32 16.98", "H 0.35 0.61 15.90", "H -0.28 1.42 17.34", "H 2.63 0.49 16.98", "H 2.00 1.31 18.41", "H 0.37 -0.57 18.77", "H 1.00 -1.40 17.34", "H 2.63 -0.71 19.86", "H 3.28 -1.53 18.44", "H 0.98 -2.57 20.18", "H 1.60 -3.38 18.75", "H 2.57 -4.41 20.81", "H 3.87 -3.62 19.89", "H 3.20 -2.84 21.34", "S -0.23 0.17 12.43", "C -0.82 -1.41 13.16", "C 0.25 -2.06 14.04", "C -0.15 -3.43 14.57", "C 0.93 -4.10 15.41", "C 0.51 -5.46 15.98", "C 1.58 -6.13 16.84", "C 1.16 -7.47 17.43", "C 2.23 -8.12 18.31", "C 1.83 -9.47 18.90", "C 2.93 -10.13 19.73", "C 2.53 -11.48 20.32", "H -1.73 -1.18 13.74", "H -1.09 -2.09 12.34", "H 1.18 -2.15 13.44", "H 0.50 -1.38 14.88", "H -0.40 -4.09 13.71", "H -1.07 -3.34 15.18", "H 1.22 -3.44 16.25", "H 1.85 -4.23 14.80", "H -0.41 -5.33 16.58", "H 0.22 -6.13 15.15", "H 1.87 -5.45 17.66", "H 2.50 -6.27 16.24", "H 0.23 -7.34 18.02", "H 0.89 -8.17 16.61", "H 3.15 -8.25 17.71", "H 2.50 -7.43 19.13", "H 1.52 -10.15 18.09", "H 0.93 -9.34 19.53", "H 3.83 -10.26 19.09", "H 3.24 -9.45 20.54", "H 3.37 -11.94 20.87", "H 1.68 -11.38 21.01", "H 2.23 -12.19 19.53", "H -2.48 7.01 12.92", "H -1.50 1.90 11.80"]}, "run_times": ["rev-vdW-DF2 relaxation of a molecule in VASP, with the learned potential PET-MAD-S choosing the steps, 2 runs (36 atoms): 299 to 651 s each on 32 vCPUs (AMD EPYC).", "single points of a molecule in VASP, in rev-vdW-DF2, optB88-vdW, BEEF-vdW (36 atoms): 422 s on 32 vCPUs (AMD EPYC).", "single points of a molecule in VASP, in r²SCAN+rVV10 (36 atoms): 440 s on 32 vCPUs (AMD EPYC).", "search over packings with the learned potential PET-MAD-S and D3, 12 runs (60 to 135 atoms): 437 to 1,273 s each on 32 vCPUs (AMD EPYC, Intel Xeon).", "rev-vdW-DF2 relaxation in VASP, with the learned potential PET-MAD-S choosing the steps, 13 runs (63 to 135 atoms): 532 to 3,987 s each on 32 vCPUs (AMD EPYC, Intel Xeon).", "rev-vdW-DF2 relaxation in VASP, with the learned potential PET-MAD-S choosing the steps, 4 runs (42 atoms): 892 to 2,421 s each on 16 vCPUs (AMD EPYC).", "single points in VASP, in rev-vdW-DF2, optB88-vdW, BEEF-vdW, 4 runs (63 to 135 atoms): 385 to 1,854 s each on 32 vCPUs (AMD EPYC).", "single points in VASP, in r²SCAN+rVV10, 6 runs (42 to 135 atoms): 689 to 1,921 s each on 32 vCPUs (AMD EPYC, Intel Xeon).", "single points in VASP, in rev-vdW-DF2, with spin, 3 runs (78 to 135 atoms): 479 to 1,517 s each on 32 vCPUs (AMD EPYC).", "single points in VASP, in rev-vdW-DF2, optB88-vdW, BEEF-vdW, 2 runs (42 atoms): 888 to 928 s each on 16 vCPUs (AMD EPYC, Intel Xeon).", "search over packings with the learned potential PET-MAD-S and D3, 6 runs (51 to 78 atoms): 196 to 518 s each on 16 vCPUs (AMD EPYC, Intel Xeon)."]}